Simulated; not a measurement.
{"series": "Reactions of Rh(EtCp)(CO)2 in the gas: abstraction at C–H", "what_changes": "the other molecule", "about": "These values are gathered from the members' own records, and the series may have further members that aren't given here. A pair of members is compared in the methods that have both. The methods disagree on it if two put it in opposite orders, each by more than any stated margin, and it's otherwise too close to tell if one is within that margin. Signs are counted likewise. A percentage is null where the mean size is within the margin. Agreement between methods doesn't show that they're right.", "quantities": [{"quantity": "the reaction's enthalpy at 298 K, in kJ/mol", "methods_and_checks": ["Single points in def2-TZVPD in PySCF, on ωB97X-D3(BJ) structures (or in a few cases ωB97X-V's) that the learned potential OrbMol-v2 proposed, with harmonic thermal terms. Each is one reaction of free molecules in the gas, which was listed by rule, and the pair may react faster in another way. Against measurements on small molecules, ωB97M-V missed three of our five marks. Its reaction enthalpies are off by 7 kJ/mol on average (8%) in 27 cases with no transition metal, which passed, and by 20 (24%) in 14 with one, which missed. Its 16 rates of abstraction are off threefold on average, which passed. Its 12 other rates are off twentyfold, and their changes between like cases by 106%, which missed. The worst are its only two of transition metals: Ti(NMe2)4 with NH3 is ten million times too slow, for no known reason, and Fe(CO)4 with H2, which changes spin, 20,000 times too fast. Its 20 activation energies are off by 7 kJ/mol (42%), which missed. In that order CCSD(T), which lacks that Ti case, is off by 6%, 16%, elevenfold, eightfold and 21%. Four more cases have no calculated rate. Nearly all the rates are of silanes and germanes, and none is of Mo, W, Ru, Rh or Ir, nor of an exchange between centres, a silylation, an addition to an oxo or a transfer of O."], "members": [{"member": "Rh(EtCp)(CO)2 + Br → Rh(cyclo[C(CH2CH2)CHCHCHCH])(CO)2 + HBr (EtCp is ethylcyclopentadienyl, C7H9)", "note": "Its own record has doubts.", "ωB97M-V": 65.0, "PW6B95-D3(BJ)": 59.1, "PBE0-D3(BJ)": 51.5, "r²SCAN-D4": 37.5}, {"member": "Rh(EtCp)(CO)2 + Br → Rh(cyclo[C(CHCH3)CHCHCHCH])(CO)2 + HBr (EtCp is ethylcyclopentadienyl, C7H9)", "note": "Its own record has doubts.", "ωB97M-V": 11.3, "PW6B95-D3(BJ)": -4.9, "PBE0-D3(BJ)": -7.4, "r²SCAN-D4": -23.3}, {"member": "Rh(EtCp)(CO)2 + CH3 → Rh(cyclo[C(CH2CH2)CHCHCHCH])(CO)2 + CH4 (EtCp is ethylcyclopentadienyl, C7H9)", "ωB97M-V": -15.6, "PW6B95-D3(BJ)": -18.6, "PBE0-D3(BJ)": -17.3, "r²SCAN-D4": -17.4}, {"member": "Rh(EtCp)(CO)2 + CH3 → Rh(cyclo[C(CHCH3)CHCHCHCH])(CO)2 + CH4 (EtCp is ethylcyclopentadienyl, C7H9)", "ωB97M-V": -69.3, "PW6B95-D3(BJ)": -82.5, "PBE0-D3(BJ)": -76.1, "r²SCAN-D4": -78.2}, {"member": "Rh(EtCp)(CO)2 + Cl → Rh(cyclo[C(CH2CH2)CHCHCHCH])(CO)2 + HCl (EtCp is ethylcyclopentadienyl, C7H9)", "note": "Its own record has doubts.", "ωB97M-V": -8.0, "PW6B95-D3(BJ)": -8.1, "PBE0-D3(BJ)": -13.9, "r²SCAN-D4": -25.6}, {"member": "Rh(EtCp)(CO)2 + Cl → Rh(cyclo[C(CHCH3)CHCHCHCH])(CO)2 + HCl (EtCp is ethylcyclopentadienyl, C7H9)", "ωB97M-V": -61.8, "PW6B95-D3(BJ)": -72.0, "PBE0-D3(BJ)": -72.7, "r²SCAN-D4": -86.4}, {"member": "Rh(EtCp)(CO)2 + F → Rh(cyclo[C(CH2CH2)CHCHCHCH])(CO)2 + HF (EtCp is ethylcyclopentadienyl, C7H9)", "ωB97M-V": -137.4, "PW6B95-D3(BJ)": -137.8, "PBE0-D3(BJ)": -139.9, "r²SCAN-D4": -152.8}, {"member": "Rh(EtCp)(CO)2 + F → Rh(cyclo[C(CHCH3)CHCHCHCH])(CO)2 + HF (EtCp is ethylcyclopentadienyl, C7H9)", "ωB97M-V": -191.1, "PW6B95-D3(BJ)": -201.7, "PBE0-D3(BJ)": -198.7, "r²SCAN-D4": -213.6}, {"member": "Rh(EtCp)(CO)2 + H → Rh(cyclo[C(CH2CH2)CHCHCHCH])(CO)2 + H2 (EtCp is ethylcyclopentadienyl, C7H9)", "ωB97M-V": -8.0, "PW6B95-D3(BJ)": -10.3, "PBE0-D3(BJ)": -6.2, "r²SCAN-D4": -26.3}, {"member": "Rh(EtCp)(CO)2 + H → Rh(cyclo[C(CHCH3)CHCHCHCH])(CO)2 + H2 (EtCp is ethylcyclopentadienyl, C7H9)", "ωB97M-V": -61.7, "PW6B95-D3(BJ)": -74.2, "PBE0-D3(BJ)": -65.0, "r²SCAN-D4": -87.0}, {"member": "Rh(EtCp)(CO)2 + NH2 → Rh(cyclo[C(CH2CH2)CHCHCHCH])(CO)2 + NH3 (EtCp is ethylcyclopentadienyl, C7H9)", "ωB97M-V": -23.9, "PW6B95-D3(BJ)": -23.6, "PBE0-D3(BJ)": -25.8, "r²SCAN-D4": -27.6}, {"member": "Rh(EtCp)(CO)2 + NH2 → Rh(cyclo[C(CHCH3)CHCHCHCH])(CO)2 + NH3 (EtCp is ethylcyclopentadienyl, C7H9)", "ωB97M-V": -77.6, "PW6B95-D3(BJ)": -87.5, "PBE0-D3(BJ)": -84.6, "r²SCAN-D4": -88.4}, {"member": "Rh(EtCp)(CO)2 + O → Rh(cyclo[C(CH2CH2)CHCHCHCH])(CO)2 + OH (EtCp is ethylcyclopentadienyl, C7H9) (O as a triplet)", "note": "Its own record has doubts.", "ωB97M-V": -6.6, "PW6B95-D3(BJ)": -5.4, "PBE0-D3(BJ)": -13.7, "r²SCAN-D4": -32.4}, {"member": "Rh(EtCp)(CO)2 + O → Rh(cyclo[C(CHCH3)CHCHCHCH])(CO)2 + OH (EtCp is ethylcyclopentadienyl, C7H9) (O as a triplet)", "note": "Its own record has doubts.", "ωB97M-V": -60.3, "PW6B95-D3(BJ)": -69.3, "PBE0-D3(BJ)": -72.6, "r²SCAN-D4": -93.2}, {"member": "Rh(EtCp)(CO)2 + OH → Rh(cyclo[C(CH2CH2)CHCHCHCH])(CO)2 + H2O (EtCp is ethylcyclopentadienyl, C7H9)", "ωB97M-V": -66.5, "PW6B95-D3(BJ)": -65.8, "PBE0-D3(BJ)": -69.0, "r²SCAN-D4": -75.9}, {"member": "Rh(EtCp)(CO)2 + OH → Rh(cyclo[C(CHCH3)CHCHCHCH])(CO)2 + H2O (EtCp is ethylcyclopentadienyl, C7H9)", "note": "Its own record has doubts.", "ωB97M-V": -120.2, "PW6B95-D3(BJ)": -129.7, "PBE0-D3(BJ)": -127.9, "r²SCAN-D4": -136.6}], "agreement": {"margin": 4.0, "all methods": {"on_each_member's_sign": {"agree": 15, "disagree": 1}, "on_each_pair's_order": {"agree": 94, "disagree": 14, "too_close_to_tell": 12}}, "PW6B95-D3(BJ) against ωB97M-V": {"on_each_member's_sign": {"agree": 15, "disagree": 1}, "on_each_pair's_order": {"agree": 108, "disagree": 2, "too_close_to_tell": 10}, "mean_difference": -6.29, "mean_absolute_difference_as_percent_of_the_mean_size": 10.7, "mean_absolute_difference_in_changes_between_members_as_percent_of_their_mean_size": 9.5}, "PBE0-D3(BJ) against ωB97M-V": {"on_each_member's_sign": {"agree": 15, "disagree": 1}, "on_each_pair's_order": {"agree": 105, "disagree": 0, "too_close_to_tell": 15}, "mean_difference": -6.72, "mean_absolute_difference_as_percent_of_the_mean_size": 11.3, "mean_absolute_difference_in_changes_between_members_as_percent_of_their_mean_size": 8.4}, "r²SCAN-D4 against ωB97M-V": {"on_each_member's_sign": {"agree": 15, "disagree": 1}, "on_each_pair's_order": {"agree": 95, "disagree": 12, "too_close_to_tell": 13}, "mean_difference": -18.5, "mean_absolute_difference_as_percent_of_the_mean_size": 30.0, "mean_absolute_difference_in_changes_between_members_as_percent_of_their_mean_size": 16.5}}}, {"quantity": "the enthalpy of the fastest path's highest saddle over the free reactants at 298 K, in kJ/mol", "methods_and_checks": ["Single points in def2-TZVPD in PySCF, on ωB97X-D3(BJ) structures (or in a few cases ωB97X-V's) that the learned potential OrbMol-v2 proposed, with harmonic thermal terms. Each is one reaction of free molecules in the gas, which was listed by rule, and the pair may react faster in another way. Against measurements on small molecules, ωB97M-V missed three of our five marks. Its reaction enthalpies are off by 7 kJ/mol on average (8%) in 27 cases with no transition metal, which passed, and by 20 (24%) in 14 with one, which missed. Its 16 rates of abstraction are off threefold on average, which passed. Its 12 other rates are off twentyfold, and their changes between like cases by 106%, which missed. The worst are its only two of transition metals: Ti(NMe2)4 with NH3 is ten million times too slow, for no known reason, and Fe(CO)4 with H2, which changes spin, 20,000 times too fast. Its 20 activation energies are off by 7 kJ/mol (42%), which missed. In that order CCSD(T), which lacks that Ti case, is off by 6%, 16%, elevenfold, eightfold and 21%. Four more cases have no calculated rate. Nearly all the rates are of silanes and germanes, and none is of Mo, W, Ru, Rh or Ir, nor of an exchange between centres, a silylation, an addition to an oxo or a transfer of O."], "members": [{"member": "Rh(EtCp)(CO)2 + Br → Rh(cyclo[C(CHCH3)CHCHCHCH])(CO)2 + HBr (EtCp is ethylcyclopentadienyl, C7H9)", "note": "Its own record has doubts.", "ωB97M-V": 1.0, "PW6B95-D3(BJ)": -22.2, "PBE0-D3(BJ)": -32.9, "r²SCAN-D4": -49.5}, {"member": "Rh(EtCp)(CO)2 + CH3 → Rh(cyclo[C(CH2CH2)CHCHCHCH])(CO)2 + CH4 (EtCp is ethylcyclopentadienyl, C7H9)", "ωB97M-V": 53.7, "PW6B95-D3(BJ)": 43.9, "PBE0-D3(BJ)": 39.0, "r²SCAN-D4": 39.5}, {"member": "Rh(EtCp)(CO)2 + CH3 → Rh(cyclo[C(CHCH3)CHCHCHCH])(CO)2 + CH4 (EtCp is ethylcyclopentadienyl, C7H9)", "ωB97M-V": 37.2, "PW6B95-D3(BJ)": 25.3, "PBE0-D3(BJ)": 20.3, "r²SCAN-D4": 18.3}, {"member": "Rh(EtCp)(CO)2 + Cl → Rh(cyclo[C(CH2CH2)CHCHCHCH])(CO)2 + HCl (EtCp is ethylcyclopentadienyl, C7H9)", "note": "Its own record has doubts.", "ωB97M-V": -15.0, "PW6B95-D3(BJ)": -24.5, "PBE0-D3(BJ)": -35.0, "r²SCAN-D4": -45.8}, {"member": "Rh(EtCp)(CO)2 + H → Rh(cyclo[C(CH2CH2)CHCHCHCH])(CO)2 + H2 (EtCp is ethylcyclopentadienyl, C7H9)", "ωB97M-V": 40.5, "PW6B95-D3(BJ)": 32.3, "PBE0-D3(BJ)": 28.4, "r²SCAN-D4": 11.7}, {"member": "Rh(EtCp)(CO)2 + H → Rh(cyclo[C(CHCH3)CHCHCHCH])(CO)2 + H2 (EtCp is ethylcyclopentadienyl, C7H9)", "ωB97M-V": 22.4, "PW6B95-D3(BJ)": 11.9, "PBE0-D3(BJ)": 7.6, "r²SCAN-D4": -9.3}, {"member": "Rh(EtCp)(CO)2 + NH2 → Rh(cyclo[C(CH2CH2)CHCHCHCH])(CO)2 + NH3 (EtCp is ethylcyclopentadienyl, C7H9)", "ωB97M-V": 30.5, "PW6B95-D3(BJ)": 21.6, "PBE0-D3(BJ)": 14.1, "r²SCAN-D4": 8.9}, {"member": "Rh(EtCp)(CO)2 + NH2 → Rh(cyclo[C(CHCH3)CHCHCHCH])(CO)2 + NH3 (EtCp is ethylcyclopentadienyl, C7H9)", "ωB97M-V": 21.9, "PW6B95-D3(BJ)": 11.1, "PBE0-D3(BJ)": 3.3, "r²SCAN-D4": -4.3}, {"member": "Rh(EtCp)(CO)2 + O → Rh(cyclo[C(CH2CH2)CHCHCHCH])(CO)2 + OH (EtCp is ethylcyclopentadienyl, C7H9) (O as a triplet)", "note": "Its own record has doubts.", "ωB97M-V": -29.0, "PW6B95-D3(BJ)": -35.6, "PBE0-D3(BJ)": -38.1, "r²SCAN-D4": -72.7}, {"member": "Rh(EtCp)(CO)2 + O → Rh(cyclo[C(CHCH3)CHCHCHCH])(CO)2 + OH (EtCp is ethylcyclopentadienyl, C7H9) (O as a triplet)", "note": "Its own record has doubts.", "ωB97M-V": -37.9, "PW6B95-D3(BJ)": -48.8, "PBE0-D3(BJ)": -51.3, "r²SCAN-D4": -86.6}, {"member": "Rh(EtCp)(CO)2 + OH → Rh(cyclo[C(CH2CH2)CHCHCHCH])(CO)2 + H2O (EtCp is ethylcyclopentadienyl, C7H9)", "ωB97M-V": -7.0, "PW6B95-D3(BJ)": -14.8, "PBE0-D3(BJ)": -21.4, "r²SCAN-D4": -33.1}, {"member": "Rh(EtCp)(CO)2 + OH → Rh(cyclo[C(CHCH3)CHCHCHCH])(CO)2 + H2O (EtCp is ethylcyclopentadienyl, C7H9)", "note": "Its own record has doubts.", "ωB97M-V": -28.6, "PW6B95-D3(BJ)": -34.6, "PBE0-D3(BJ)": -38.8, "r²SCAN-D4": -59.6}], "agreement": {"margin": 4.0, "all methods": {"on_each_member's_sign": {"agree": 9, "disagree": 2, "too_close_to_tell": 1}, "on_each_pair's_order": {"agree": 57, "disagree": 3, "too_close_to_tell": 6}}, "PW6B95-D3(BJ) against ωB97M-V": {"on_each_member's_sign": {"agree": 11, "disagree": 0, "too_close_to_tell": 1}, "on_each_pair's_order": {"agree": 60, "disagree": 1, "too_close_to_tell": 5}, "mean_difference": -10.3, "mean_absolute_difference_as_percent_of_the_mean_size": 38.2, "mean_absolute_difference_in_changes_between_members_as_percent_of_their_mean_size": 11.4}, "PBE0-D3(BJ) against ωB97M-V": {"on_each_member's_sign": {"agree": 10, "disagree": 0, "too_close_to_tell": 2}, "on_each_pair's_order": {"agree": 59, "disagree": 1, "too_close_to_tell": 6}, "mean_difference": -16.2, "mean_absolute_difference_as_percent_of_the_mean_size": 59.9, "mean_absolute_difference_in_changes_between_members_as_percent_of_their_mean_size": 17.7}, "r²SCAN-D4 against ωB97M-V": {"on_each_member's_sign": {"agree": 9, "disagree": 2, "too_close_to_tell": 1}, "on_each_pair's_order": {"agree": 60, "disagree": 1, "too_close_to_tell": 5}, "mean_difference": -31.0, "mean_absolute_difference_as_percent_of_the_mean_size": 114.6, "mean_absolute_difference_in_changes_between_members_as_percent_of_their_mean_size": 35.7}}}]}